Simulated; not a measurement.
{"material": "Fm-3m Ac(100) on I-4 ZnAl₂Se₄(100)", "family": "metals on semiconductors and insulators", "design": {"substrate": "ZnAl2Se4", "film": "Ac", "fit": 1}, "method": "One abrupt interface between two stoichiometric slabs in vacuum, at 0 K, with the film strained to the substrate. Indices are on the axes of each space group's standard setting. Each crystal was relaxed beforehand in r²SCAN+rVV10 in VASP. The learned potential PET-MAD ranked its faces and endings, and with D3 chose the arrangement, and but for magnetic metals and some other magnets set the film's thinning and inner displacements and each slab's far face, which DFT holds as they are. r²SCAN+rVV10 in our DFT code (PAW, 480 eV, dipole correction) relaxed up to 6 Å on each side of the interface, and the same atoms of each slab alone, for up to three pairs of endings. The values are those of the pair with the highest work of separation less the cost of its two cuts, which is the potential's less what the bare slabs gain in DFT. Band edges are those of the unstrained bulk crystals in HSE06, plus any spin–orbit shift from r²SCAN in VASP, lined up by the atoms' potentials in each slab's middle, and followed to the interface along any field there.", "check_against_measurements": {"summary": "The barriers were compared with published measurements on 249 pairs, whatever face was measured and with a pair's two barriers related by its measured gap, and were 0.45 eV off for electrons and 0.53 for holes (root mean square), with the largest misses on wide gaps. Their differences between two substrates under one metal beat predicting none, though for electrons only narrowly without the gaps of over 5 eV, but those between two metals on one substrate didn't: they were 0.44 eV off against 0.38, though 70% of those measured at 0.2 eV or more had the right sign. The works were compared with those of 62 pairs, mostly from liquid drops on ceramics or glass and then raised by 28% (the median by which the solid metals' calculated surface energies exceed their liquids' measured surface tensions), and were 0.76 J/m² too high on average, most of all on nitrides, SiC and diamond, and their differences were worse than predicting none (1.04 against 0.54 J/m²). The dipole is unchecked. Where two metals' barriers were calculated to differ by 0.65 eV or more, the measured difference was typically a third of that, so a ranking of metals is the calculation's, and may not hold in real contacts. The 25 electron barriers that were calculated at 0.6 eV or less, with 1.5 eV or more for holes, were 0.5 eV too low on average. About a fifth of the library was added after this comparison: most of its magnets, ordered alloys and semimetals, every crystal of over 24 atoms, and those with Pr, Nd or a noble gas. Eleven electron barriers with those metals, seven of them Cr's, were then 0.77 eV off, or 0.43 without Cr on BN, which was 2.2 eV too low. Three more were stopped unfinished.", "properties": {"electron barrier": {"bar": "missed, with an error in a change of substrate of 0.63 eV, against a bar of 0.40 and 1.31 for predicting no change", "least_change_taken_as_resolved": "0.65 eV"}, "hole barrier": {"bar": "missed, with an error in a change of substrate of 0.80 eV, against a bar of 0.40 and 1.71 for predicting no change", "least_change_taken_as_resolved": "0.8 eV"}}, "failed": {"a barrier's change between two metals on one substrate": "an error of 0.44 eV, against a bar of 0.40 and 0.38 for predicting no change", "work of separation": "an error in a change of 1.04 J/m², against a bar of 0.45 and 0.54 for predicting no change"}}, "known_limit": "Against measurements of liquid metals on crystals with a gap, this method's works of separation did worse than predicting no change. They are those of ideal, clean faces, and can be many times the measured ones, above all on diamond, SiC and nitrides. Our DFT code often warns that a k-mesh, which is shifted off Γ, lacks the crystal's symmetry. For 107 bulk crystals with that warning, the HSE06 gaps were within 0.1 eV of VASP's. Its effect on the slabs is untested.", "warnings": ["Nothing tests how far the two crystals would react in time, or whether this interface could be grown. Other faces, endings or oxygen contents can give very different values."], "caution": "Some of these results are doubtful; see the notes after them.", "substrate": {"formula": "ZnAl2Se4", "space_group": "I-4", "lattice_lengths_A": [5.543, 5.543, 10.852], "face": "(100)", "cells_in_the_ending": 1, "outer_planes_before_relaxing": "Se₂, ZnAl₂ at 1.5 Å, Se₄ at 2.8 Å (the cut goes through a plane of Se₄, and leaves it partly filled, with Se₂)", "on_the_relaxed_bare_face": "each element's outermost atom lies at a depth of 0.0 Å for Se, 1.3 Å for Al and 1.8 Å for Zn", "hse06_gap_eV": 3.23, "r2scan_rvv10_gap_without_spin_orbit_coupling_eV": 2.89, "spin_orbit_coupling_included": true, "bare_ionisation_energy_eV": 7.28, "bare_electron_affinity_eV": 4.05}, "film": {"formula": "Ac", "space_group": "Fm-3m", "lattice_lengths_A": [5.657, 5.657, 5.657], "face": "(100)", "cells_in_the_ending": 1, "outer_planes_before_relaxing": "Ac, Ac at 2.8 Å", "note": "The lattice lengths are the unstrained crystal's, and the bare levels the strained film's.", "bare_work_function_eV": 2.78}, "fit": "4 cells of Ac(100) on 1 of ZnAl₂Se₄(100), with [001] along [010], in 60.2 Å² and 69 atoms; the film is strained by −2.0% and −4.1% in the plane and +6.6% along its normal", "values": {"electron_barrier_eV": 0.86, "hole_barrier_eV": 2.37, "work_of_separation_J_per_m2": 1.74, "shortest_distance_across_A": 3.07, "interface_dipole_eV": -2.13}, "standard_errors": {}, "definitions": {"electron_barrier_eV": "The substrate's conduction edge less the Fermi level.", "hole_barrier_eV": "The Fermi level less the substrate's valence edge.", "work_of_separation_J_per_m2": "The energy to part the interface into two relaxed slabs, with the film still strained.", "shortest_distance_across_A": "The shortest distance between an atom of the substrate and one of the film.", "interface_dipole_eV": "How far joining raises the film's levels against the substrate's, from where a common vacuum level puts them."}, "search": ["the learned potential PET-MAD, with D3's dispersion, relaxed 32 placings, and has a work of separation of 1.84 J/m² for this one", "ZnAl₂Se₄ ends, before relaxing and in one cell of its face, in Se₂, ZnAl₂ at 1.5 Å, Se₄ at 2.8 Å (the cut goes through a plane of Se₄, and leaves it partly filled, with Se₂)"], "other_endings": [], "bonding": "shortest distance across 3.07 Å (Ac–Se, the film's atom first); contacts within 1.17 times their covalent radii and 0.7 Å of both atoms' shortest: Ac–Se 16.6 per nm² at 3.07–3.32 Å, Ac–Zn 6.6 per nm² at 3.24–3.35 Å, Ac–Al 10.0 per nm² at 3.31–3.62 Å", "structure": {"cell_A": [[5.543, 0.0, 0.0], [0.0, 10.852, 0.0], [0.0, 0.0, 46.08]], "symbols": "Se Se Zn Al Al Se Se Se Se Zn Al Al Se Se Se Se Zn Al Al Se Se Se Se Zn Al Al Se Se Se Se Zn Al Al Se Se Se Se Zn Al Al Se Se Se Se Zn Al Al Se Se Ac Ac Ac Ac Ac Ac Ac Ac Ac Ac Ac Ac Ac Ac Ac Ac Ac Ac Ac Ac", "substrate_atoms": 49, "positions_from_the_learned_potential_A": [[1.46, 1.28, 7.13], [4.11, 4.14, 7.25], [0.35, 0.46, 8.97], [5.17, 4.98, 9.07], [2.74, 2.65, 8.48], [4.13, 6.88, 10.02], [1.45, 9.42, 10.08], [1.42, 3.95, 10.14], [4.1, 1.47, 10.17], [2.76, 5.45, 11.52], [2.79, 10.84, 11.49], [0.01, 8.15, 11.5], [1.37, 1.41, 12.82], [4.23, 3.99, 12.87], [4.08, 9.42, 12.91], [1.4, 6.86, 12.96], [0.0, 0.0, 14.28], [5.54, 5.43, 14.28], [2.77, 2.71, 14.28], [4.14, 6.86, 15.59], [1.46, 9.42, 15.64], [1.31, 3.99, 15.68], [4.17, 1.43, 15.74], [2.77, 5.43, 17.05], [2.77, 0.0, 17.05], [0.0, 8.14, 17.05], [1.37, 1.43, 18.36], [4.23, 3.99, 18.42], [4.08, 9.42, 18.45], [1.4, 6.86, 18.51], [0.0, 0.0, 19.82], [0.0, 5.43, 19.82], [2.77, 2.71, 19.82], [4.12, 6.87, 21.12], [1.49, 9.4, 21.14], [1.29, 3.97, 21.25], [4.19, 1.45, 21.31], [2.73, 5.43, 22.54], [2.8, 10.82, 22.54], [0.01, 8.16, 22.53], [1.4, 1.15, 24.07], [4.33, 4.2, 23.96], [4.22, 9.49, 23.99], [1.27, 6.82, 24.07], [1.62, 9.68, 25.43], [4.59, 6.3, 25.31], [2.94, 2.65, 25.06], [1.66, 3.91, 26.71], [4.26, 1.37, 26.68], [4.39, 4.01, 38.95], [1.63, 4.01, 36.24], [4.41, 4.0, 33.42], [1.65, 4.03, 30.62], [4.44, 4.22, 28.02], [4.39, 9.44, 38.95], [1.63, 9.43, 36.24], [4.41, 9.42, 33.42], [1.63, 9.34, 30.65], [4.38, 9.15, 27.29], [1.62, 6.73, 38.95], [4.4, 6.72, 36.24], [1.64, 6.71, 33.42], [4.41, 6.84, 30.69], [1.68, 6.96, 27.37], [1.62, 1.3, 38.95], [4.4, 1.29, 36.24], [1.64, 1.28, 33.42], [4.36, 1.2, 30.58], [1.5, 1.02, 27.96]], "relaxed_positions_A": [[1.46, 1.28, 7.13], [4.11, 4.14, 7.25], [0.35, 0.46, 8.97], [5.17, 4.98, 9.07], [2.74, 2.65, 8.48], [4.13, 6.88, 10.02], [1.45, 9.42, 10.08], [1.42, 3.95, 10.14], [4.1, 1.47, 10.17], [2.76, 5.45, 11.52], [2.79, 10.84, 11.49], [0.01, 8.15, 11.5], [1.37, 1.41, 12.82], [4.23, 3.99, 12.87], [4.08, 9.42, 12.91], [1.4, 6.86, 12.96], [0.0, 0.0, 14.28], [5.54, 5.43, 14.28], [2.77, 2.71, 14.28], [4.14, 6.86, 15.59], [1.46, 9.42, 15.64], [1.31, 3.99, 15.68], [4.17, 1.43, 15.74], [2.77, 5.43, 17.05], [2.77, 0.0, 17.05], [0.0, 8.14, 17.05], [1.37, 1.43, 18.36], [4.23, 3.99, 18.42], [4.08, 9.42, 18.45], [1.4, 6.86, 18.51], [0.0, 0.0, 19.82], [0.0, 5.43, 19.82], [2.77, 2.71, 19.82], [4.12, 6.87, 21.1], [1.47, 9.41, 21.13], [1.31, 3.98, 21.24], [4.19, 1.46, 21.28], [2.75, 5.44, 22.58], [2.79, 10.84, 22.54], [-0.01, 8.16, 22.54], [1.39, 1.18, 24.06], [4.36, 4.22, 23.99], [4.2, 9.53, 23.95], [1.27, 6.84, 24.06], [1.62, 9.57, 25.44], [4.59, 6.33, 25.41], [2.95, 2.65, 25.03], [1.66, 3.93, 26.65], [4.31, 1.3, 26.58], [4.36, 3.96, 39.23], [1.6, 3.95, 36.52], [4.38, 3.94, 33.7], [1.61, 3.92, 30.85], [4.44, 4.12, 27.99], [4.36, 9.38, 39.23], [1.6, 9.38, 36.52], [4.38, 9.37, 33.7], [1.59, 9.31, 30.83], [4.37, 9.09, 27.23], [1.59, 6.67, 39.23], [4.37, 6.66, 36.52], [1.61, 6.65, 33.7], [4.39, 6.75, 30.79], [1.66, 6.96, 27.36], [1.59, 1.24, 39.23], [4.37, 1.24, 36.52], [1.61, 1.23, 33.7], [4.38, 1.2, 30.79], [1.54, 1.01, 27.87]], "largest_force_eV_per_A": 0.069}, "notes_on_the_results": {"warnings": ["ZnAl₂Se₄'s bare levels, and so the dipole, are those of its partly filled plane, and may be far from a real surface's. So may the line-up, where the crystals hardly bond.", "The joined cell has rearranged, moving an atom of Zn in ZnAl₂Se₄ by 2.1 Å, and another search could end elsewhere.", "The crystals have begun to react or mix, and the values include that. These atoms have lost at least half of their shortest bonds to their own crystal, and are bonded to the other: 1 Se of ZnAl₂Se₄ (from Al to Ac) and 1 Se of ZnAl₂Se₄ (from Zn to Ac)."]}, "run_times": ["structure search with the learned potential PET-MAD and D3 (69 atoms): 166 s on 16 vCPUs (Intel Xeon).", "r²SCAN+rVV10 potentials and edges of a bulk crystal in our DFT code (7 atoms): 7 s on 16 vCPUs (AMD EPYC).", "HSE06 band edges of a bulk crystal in our DFT code (7 atoms): 12 s on 16 vCPUs (AMD EPYC).", "r²SCAN+rVV10 relaxation of a slab in our DFT code, 2 runs (20 to 69 atoms): 158 to 1,346 s each on 16 vCPUs (AMD EPYC, Intel Xeon).", "r²SCAN+rVV10 single point of a slab in our DFT code, 2 runs (20 to 69 atoms): 77 to 628 s each on 16 vCPUs (AMD EPYC).", "r²SCAN+rVV10 relaxation of a slab in our DFT code (49 atoms): 34 s on 16 vCPUs (AMD EPYC).", "r²SCAN+rVV10 single point of a slab in our DFT code (49 atoms): 62 s on 16 vCPUs (AMD EPYC)."]}